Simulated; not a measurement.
{"series": "Adsorption of AcOH on monoclinic ZrO₂(-111), beyond DFT", "what_changes": "how the surface is ended", "about": "These values are gathered from the members' own records, and the series may have further members that aren't given here. A pair of members is compared in the methods that have both. The methods disagree on it if two put it in opposite orders, each by more than any stated margin, and it's otherwise too close to tell if one is within that margin. Signs are counted likewise. A percentage is null where the mean size is within the margin. Agreement between methods doesn't show that they're right.", "quantities": [{"quantity": "adsorption energy, in eV", "methods_and_checks": ["Plane-wave PAW DFT, with one adsorbate in a periodic slab's cell. A learned potential proposed the poses, r²SCAN+rVV10 relaxed the best, and the other functionals took its lowest structure, which they relaxed again on metals and left as it was elsewhere, so another form may be lower in them. Each value is for the lowest structure found in which the adsorbate stays whole, counted from the clean slab and the free adsorbate, and is negative for binding. A member that reacted in every start, or in effect in its lowest structure, is missing. Reactions weren't searched for and no barrier was calculated, so a member with no remark on a lower product may be only metastable too. Members can also differ in their cell, as each one's coverage shows, and unlike surfaces in their slab's thickness and in how fully they're ended. The methods beyond DFT are single points on r²SCAN+rVV10's structures. The RPA takes the whole slab and PBEsol's orbitals, and rSE adds renormalised single excitations. A CCSD(T)-corrected value is RPA+rSE's on the slab, or failing that r²SCAN+rVV10's, plus CCSD(T)'s difference from it on a capped cluster."], "members": [{"member": "bare monoclinic ZrO₂(-111)", "note": "0.8 per nm²; O bonded to the surface's Zr at 2.09 Å; the search also met a lower product of a reaction, at -2.80 eV in r²SCAN+rVV10; in RPA+rSE its class is unchecked against measurements", "RPA+rSE": -1.45, "RPA": -1.44, "r²SCAN+rVV10": -1.61, "rev-vdW-DF2": -1.3, "RPBE-D3": -0.91, "HSE06-D3": -1.69, "ωB97M-V": -1.69}, {"member": "hydroxylated monoclinic ZrO₂(-111), with 4.5 bridging OH per nm²", "note": "0.8 per nm²; O bonded to the surface's Zr at 2.22 Å, hydrogen-bonded, with 1 Zr–O bond of the slab opened; the search also met a lower product of a reaction, at -1.77 eV in r²SCAN+rVV10; in r²SCAN+rVV10 its class is unchecked against measurements; in RPA+rSE its class is unchecked against measurements", "RPA+rSE": -1.37, "RPA": -1.29, "r²SCAN+rVV10": -1.54, "rev-vdW-DF2": -1.37, "RPBE-D3": -1.24, "HSE06-D3": -1.57, "ωB97M-V": -1.49}], "agreement": {"margin": 0.05, "all methods": {"on_each_member's_sign": {"agree": 2, "disagree": 0}, "on_each_pair's_order": {"agree": 0, "disagree": 1}}, "RPA against RPA+rSE": {"on_each_member's_sign": {"agree": 2, "disagree": 0}, "on_each_pair's_order": {"agree": 1, "disagree": 0}, "mean_difference": 0.045, "mean_absolute_difference_as_percent_of_the_mean_size": 3.2, "mean_absolute_difference_in_changes_between_members_as_percent_of_their_mean_size": 87.5}, "r²SCAN+rVV10 against RPA+rSE": {"on_each_member's_sign": {"agree": 2, "disagree": 0}, "on_each_pair's_order": {"agree": 1, "disagree": 0}, "mean_difference": -0.165, "mean_absolute_difference_as_percent_of_the_mean_size": 11.7, "mean_absolute_difference_in_changes_between_members_as_percent_of_their_mean_size": 12.5}, "rev-vdW-DF2 against RPA+rSE": {"on_each_member's_sign": {"agree": 2, "disagree": 0}, "on_each_pair's_order": {"agree": 0, "disagree": 1}, "mean_difference": 0.075, "mean_absolute_difference_as_percent_of_the_mean_size": 5.3, "mean_absolute_difference_in_changes_between_members_as_percent_of_their_mean_size": 187.5}, "RPBE-D3 against RPA+rSE": {"on_each_member's_sign": {"agree": 2, "disagree": 0}, "on_each_pair's_order": {"agree": 0, "disagree": 1}, "mean_difference": 0.335, "mean_absolute_difference_as_percent_of_the_mean_size": 23.8, "mean_absolute_difference_in_changes_between_members_as_percent_of_their_mean_size": 512.5}, "HSE06-D3 against RPA+rSE": {"on_each_member's_sign": {"agree": 2, "disagree": 0}, "on_each_pair's_order": {"agree": 1, "disagree": 0}, "mean_difference": -0.22, "mean_absolute_difference_as_percent_of_the_mean_size": 15.6, "mean_absolute_difference_in_changes_between_members_as_percent_of_their_mean_size": 50.0}, "ωB97M-V against RPA+rSE": {"on_each_member's_sign": {"agree": 2, "disagree": 0}, "on_each_pair's_order": {"agree": 1, "disagree": 0}, "mean_difference": -0.18, "mean_absolute_difference_as_percent_of_the_mean_size": 12.8, "mean_absolute_difference_in_changes_between_members_as_percent_of_their_mean_size": 150.0}}}]}